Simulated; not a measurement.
{"material": "P6₃/mmc Tb(0001) on P6₃mc ZnS(10-10) [4H polytype]", "family": "metals on semiconductors and insulators", "design": {"substrate": "ZnS P6_3mc", "film": "Tb", "fit": 1}, "method": "One abrupt interface between two stoichiometric slabs in vacuum, at 0 K, with the film strained to the substrate. Indices are on the axes of each space group's standard setting. Each crystal was relaxed beforehand in r²SCAN+rVV10 in VASP. The learned potential PET-MAD ranked its faces and endings, and with D3 chose the arrangement, and but for magnetic metals and some other magnets set the film's thinning and inner displacements and each slab's far face, which DFT holds as they are. r²SCAN+rVV10 in our DFT code (PAW, 480 eV, dipole correction) relaxed up to 6 Å on each side of the interface, and the same atoms of each slab alone, for up to three pairs of endings. The values are those of the pair with the highest work of separation less the cost of its two cuts, which is the potential's less what the bare slabs gain in DFT. Band edges are those of the unstrained bulk crystals in HSE06, plus any spin–orbit shift from r²SCAN in VASP, lined up by the atoms' potentials in each slab's middle, and followed to the interface along any field there.", "check_against_measurements": {"summary": "The barriers were compared with published measurements on 249 pairs, whatever face was measured and with a pair's two barriers related by its measured gap, and were 0.45 eV off for electrons and 0.53 for holes (root mean square), with the largest misses on wide gaps. Their differences between two substrates under one metal beat predicting none, though for electrons only narrowly without the gaps of over 5 eV, but those between two metals on one substrate didn't: they were 0.44 eV off against 0.38, though 70% of those measured at 0.2 eV or more had the right sign. The works were compared with those of 62 pairs, mostly from liquid drops on ceramics or glass and then raised by 28% (the median by which the solid metals' calculated surface energies exceed their liquids' measured surface tensions), and were 0.76 J/m² too high on average, most of all on nitrides, SiC and diamond, and their differences were worse than predicting none (1.04 against 0.54 J/m²). The dipole is unchecked. Where two metals' barriers were calculated to differ by 0.65 eV or more, the measured difference was typically a third of that, so a ranking of metals is the calculation's, and may not hold in real contacts. The 25 electron barriers that were calculated at 0.6 eV or less, with 1.5 eV or more for holes, were 0.5 eV too low on average. About a fifth of the library was added after this comparison: most of its magnets, ordered alloys and semimetals, every crystal of over 24 atoms, and those with Pr, Nd or a noble gas. Eleven electron barriers with those metals, seven of them Cr's, were then 0.77 eV off, or 0.43 without Cr on BN, which was 2.2 eV too low. Three more were stopped unfinished.", "properties": {"electron barrier": {"bar": "missed, with an error in a change of substrate of 0.63 eV, against a bar of 0.40 and 1.31 for predicting no change", "least_change_taken_as_resolved": "0.65 eV"}, "hole barrier": {"bar": "missed, with an error in a change of substrate of 0.80 eV, against a bar of 0.40 and 1.71 for predicting no change", "least_change_taken_as_resolved": "0.8 eV"}}, "failed": {"a barrier's change between two metals on one substrate": "an error of 0.44 eV, against a bar of 0.40 and 0.38 for predicting no change", "work of separation": "an error in a change of 1.04 J/m², against a bar of 0.45 and 0.54 for predicting no change"}}, "known_limit": "Against measurements of liquid metals on crystals with a gap, this method's works of separation did worse than predicting no change. They are those of ideal, clean faces, and can be many times the measured ones, above all on diamond, SiC and nitrides. Where our DFT code holds a lanthanide's 4f shell in the core, it uses pslibrary's PAW files with an added f projector. That projector was set by agreement with VASP, so a repeat in VASP isn't wholly independent.", "warnings": ["The 4f electrons of Tb are held in the core, as for a trivalent atom, by pslibrary's PAW files with an added f projector that was set by agreement with VASP.", "Nothing tests how far the two crystals would react in time, or whether this interface could be grown. Other faces, endings or oxygen contents can give very different values."], "caution": "Some of these results are doubtful; see the notes after them.", "substrate": {"formula": "ZnS", "space_group": "P6_3mc", "lattice_lengths_A": [3.796, 3.796, 12.425], "face": "(10-10)", "cells_in_the_ending": 1, "outer_planes_before_relaxing": "ZnS, Zn₂S₂ at 1.1 Å, ZnS at 2.2 Å", "on_the_relaxed_bare_face": "each element's outermost atom lies at a depth of 0.0 Å for S and 0.7 Å for Zn", "hse06_gap_eV": 3.44, "r2scan_rvv10_gap_without_spin_orbit_coupling_eV": 2.73, "spin_orbit_coupling_included": true, "bare_ionisation_energy_eV": 6.83, "bare_electron_affinity_eV": 3.39}, "film": {"formula": "Tb", "space_group": "P6_3/mmc", "lattice_lengths_A": [3.636, 3.636, 5.632], "face": "(0001)", "cells_in_the_ending": 1, "outer_planes_before_relaxing": "Tb, Tb at 2.8 Å", "note": "The lattice lengths are the unstrained crystal's, and the bare levels the strained film's.", "bare_work_function_eV": 3.31}, "fit": "4 cells of Tb(0001) on 1 of ZnS(10-10), with [11-20] along [1-210], in 47.2 Å² and 68 atoms; the film is strained by +4.4% and −1.4% in the plane and −1.1% along its normal", "values": {"electron_barrier_eV": 0.47, "hole_barrier_eV": 2.98, "work_of_separation_J_per_m2": 2.31, "shortest_distance_across_A": 2.68, "interface_dipole_eV": -0.55}, "standard_errors": {}, "definitions": {"electron_barrier_eV": "The substrate's conduction edge less the Fermi level.", "hole_barrier_eV": "The Fermi level less the substrate's valence edge.", "work_of_separation_J_per_m2": "The energy to part the interface into two relaxed slabs, with the film still strained.", "shortest_distance_across_A": "The shortest distance between an atom of the substrate and one of the film.", "interface_dipole_eV": "How far joining raises the film's levels against the substrate's, from where a common vacuum level puts them."}, "search": ["the learned potential PET-MAD, with D3's dispersion, relaxed 32 placings, and has a work of separation of 2.27 J/m² for this one", "ZnS ends, before relaxing and in one cell of its face, in ZnS, Zn₂S₂ at 1.1 Å, ZnS at 2.2 Å", "Tb ends, before relaxing and in one cell of its face, in Tb, Tb at 2.8 Å", "this ZnS is the 4H polytype, with four planes of anions to a repeat", "the potential has no spin, and was given Y in place of Tb"], "other_endings": [], "bonding": "shortest distance across 2.68 Å (Tb–S, the film's atom first); contacts within 1.17 times their covalent radii and 0.7 Å of both atoms' shortest: Tb–S 19.1 per nm² at 2.68–3.31 Å, Tb–Zn 19.1 per nm² at 2.92–3.59 Å", "structure": {"cell_A": [[3.796, 0.0, 0.0], [0.0, 12.425, 0.0], [0.0, 0.0, 44.8]], "symbols": "Zn S Zn Zn S S Zn S Zn S Zn Zn S S Zn S Zn S Zn Zn S S Zn S Zn S Zn Zn S S Zn S Zn S Zn Zn S S Zn S Zn S Zn Zn S S Zn S Tb Tb Tb Tb Tb Tb Tb Tb Tb Tb Tb Tb Tb Tb Tb Tb Tb Tb Tb Tb", "substrate_atoms": 48, "positions_from_the_learned_potential_A": [[3.8, 2.66, 7.34], [3.79, 0.62, 6.66], [1.89, 12.23, 7.72], [1.89, 6.01, 8.46], [1.9, 9.95, 7.79], [1.9, 3.84, 7.88], [3.79, 9.54, 8.93], [3.79, 7.03, 9.04], [1.9, 2.98, 10.17], [1.9, 0.69, 10.03], [3.79, 12.41, 11.19], [0.0, 6.2, 11.25], [3.8, 10.08, 11.21], [3.8, 3.87, 11.18], [1.9, 9.32, 12.29], [1.9, 6.99, 12.29], [0.0, 3.11, 13.39], [0.0, 0.78, 13.39], [1.9, 12.42, 14.48], [1.9, 6.21, 14.48], [1.9, 10.1, 14.48], [1.9, 3.89, 14.48], [3.8, 9.32, 15.58], [3.8, 6.99, 15.58], [1.9, 3.11, 16.67], [1.9, 0.78, 16.67], [0.0, 12.42, 17.77], [0.0, 6.21, 17.77], [0.0, 10.1, 17.77], [0.0, 3.89, 17.77], [1.9, 9.32, 18.87], [1.9, 6.99, 18.87], [0.0, 3.11, 19.96], [0.0, 0.78, 19.96], [1.9, 12.35, 20.96], [1.89, 6.21, 21.0], [1.9, 10.05, 21.15], [1.9, 3.88, 21.13], [0.0, 9.39, 22.36], [3.79, 7.03, 22.03], [1.9, 3.03, 23.26], [1.9, 0.71, 23.15], [0.0, 0.88, 24.73], [0.0, 6.0, 24.0], [0.0, 9.89, 24.68], [0.0, 3.66, 24.63], [1.9, 11.53, 25.16], [1.9, 6.56, 25.24], [0.0, 5.67, 38.14], [1.9, 4.72, 35.44], [0.0, 5.69, 32.61], [1.9, 4.67, 29.75], [0.0, 5.52, 27.0], [1.9, 2.56, 38.14], [0.0, 1.61, 35.44], [1.9, 2.58, 32.61], [0.0, 1.63, 29.74], [1.9, 2.33, 26.69], [0.0, 11.88, 38.14], [1.9, 10.93, 35.44], [0.0, 11.9, 32.61], [1.9, 10.88, 29.92], [0.0, 11.76, 27.29], [1.9, 8.77, 38.14], [0.0, 7.82, 35.44], [1.9, 8.8, 32.61], [0.0, 7.83, 29.63], [1.9, 8.83, 26.64]], "relaxed_positions_A": [[3.8, 2.66, 7.34], [3.79, 0.62, 6.66], [1.89, 12.23, 7.72], [1.89, 6.01, 8.46], [1.9, 9.95, 7.79], [1.9, 3.84, 7.88], [3.79, 9.54, 8.93], [3.79, 7.03, 9.04], [1.9, 2.98, 10.17], [1.9, 0.69, 10.03], [3.79, 12.41, 11.19], [0.0, 6.2, 11.25], [3.8, 10.08, 11.21], [3.8, 3.87, 11.18], [1.9, 9.32, 12.29], [1.9, 6.99, 12.29], [0.0, 3.11, 13.39], [0.0, 0.78, 13.39], [1.9, 12.42, 14.48], [1.9, 6.21, 14.48], [1.9, 10.1, 14.48], [1.9, 3.89, 14.48], [3.8, 9.32, 15.58], [3.8, 6.99, 15.58], [1.9, 3.11, 16.67], [1.9, 0.78, 16.67], [0.0, 12.42, 17.77], [0.0, 6.21, 17.77], [0.0, 10.1, 17.77], [0.0, 3.89, 17.77], [1.9, 9.32, 18.87], [1.9, 6.99, 18.87], [0.0, 3.11, 19.96], [0.0, 0.78, 19.96], [1.9, 12.37, 21.0], [1.9, 6.21, 21.02], [1.9, 10.06, 21.13], [1.9, 3.88, 21.1], [0.0, 9.39, 22.37], [3.8, 7.02, 22.04], [1.9, 3.06, 23.26], [1.9, 0.73, 23.16], [0.0, 0.84, 24.76], [0.0, 6.0, 24.03], [0.0, 9.87, 24.67], [0.0, 3.67, 24.59], [1.9, 11.49, 25.16], [1.9, 6.59, 25.24], [0.0, 5.64, 38.12], [1.9, 4.69, 35.41], [0.0, 5.66, 32.58], [1.9, 4.68, 29.77], [0.0, 5.54, 27.05], [1.9, 2.53, 38.12], [0.0, 1.58, 35.41], [1.9, 2.56, 32.58], [0.0, 1.69, 29.75], [1.9, 2.28, 26.74], [0.0, 11.85, 38.12], [1.9, 10.9, 35.41], [0.0, 11.88, 32.58], [1.9, 10.92, 29.96], [0.0, 11.79, 27.36], [1.9, 8.75, 38.12], [0.0, 7.8, 35.41], [1.9, 8.77, 32.58], [0.0, 7.83, 29.65], [1.9, 8.82, 26.73]], "largest_force_eV_per_A": 0.017}, "notes_on_the_results": {"warnings": ["The joined cell has rearranged, moving an atom of Zn in ZnS by 2.2 Å, and another search could end elsewhere."]}, "run_times": ["structure search with the learned potential PET-MAD and D3 (68 atoms): 122 s on 16 vCPUs (Intel Xeon).", "r²SCAN+rVV10 potentials and edges of a bulk crystal in our DFT code (8 atoms): 7 s on 16 vCPUs (AMD EPYC).", "HSE06 band edges of a bulk crystal in our DFT code (8 atoms): 20 s on 16 vCPUs (Intel Xeon).", "r²SCAN+rVV10 relaxation of a slab in our DFT code, 3 runs (20 to 68 atoms): 33 to 272 s each on 16 vCPUs (AMD EPYC, Intel Xeon).", "r²SCAN+rVV10 single point of a slab in our DFT code, 3 runs (20 to 68 atoms): 85 to 294 s each on 16 vCPUs (Intel Xeon)."]}